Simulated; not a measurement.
{"material": "Cmc2₁ BaZnF₄(010) on Pbca PdS₂(001)", "family": "junctions of semiconductors and insulators", "design": {"substrate": "PdS2", "film": "BaZnF4", "fit": 1}, "method": "One abrupt interface between two stoichiometric slabs in vacuum, at 0 K, with the film strained to the substrate. Indices are on the axes of each space group's standard setting. Each crystal was relaxed beforehand in r²SCAN+rVV10 in VASP. The learned potential PET-MAD ranked its faces and endings, and with D3 chose the arrangement, and but for magnetic metals and some other magnets set the film's thinning and inner displacements and each slab's far face, which DFT holds as they are. r²SCAN+rVV10 in our DFT code (PAW, 480 eV, dipole correction) relaxed up to 6 Å on each side of the interface, and the same atoms of each slab alone, for up to three pairs of endings. The values are those of the pair with the highest work of separation less the cost of its two cuts, which is the potential's less what the bare slabs gain in DFT. Band edges are those of the unstrained bulk crystals in HSE06, plus any spin–orbit shift from r²SCAN in VASP, lined up by the atoms' potentials in each slab's middle, and followed to the interface along any field there.", "check_against_measurements": {"summary": "The valence offsets were compared with published measurements on 103 pairs, whatever face was measured, and the conduction offsets on 40, many of them derived from measured gaps. They were 0.91 and 0.93 eV off (root mean square). Half of the valence offsets were within 0.38 eV, but 19 missed by over 1 eV, and the worst by 3.9 eV. Sorted afterwards, those with a face that is said to be made neutral by a partly filled plane, or with a warning of a field, did no better than predicting no change, and those with a gap of over 6 eV were about 1.2 eV off. The work and the dipole are unchecked. About a fifth of the library was added after this comparison: most of its magnets, ordered alloys and semimetals, every crystal of over 24 atoms, and those with Pr, Nd or a noble gas.", "properties": {"valence offset": {"bar": "missed, with a mean error in a change of 0.92 eV, against a bar of 0.35 and 1.76 for predicting no change", "least_change_taken_as_resolved": "0.95 eV"}, "conduction offset": {"bar": "missed, with a mean error in a change of 0.70 eV, against a bar of 0.35 and 1.42 for predicting no change", "least_change_taken_as_resolved": "0.95 eV"}}}, "known_limit": "Our DFT code often warns that a k-mesh, which is shifted off Γ, lacks the crystal's symmetry. For 107 bulk crystals with that warning, the HSE06 gaps were within 0.1 eV of VASP's. Its effect on the slabs is untested.", "warnings": ["Nothing tests how far the two crystals would react in time, or whether this interface could be grown. Other faces, endings or oxygen contents can give very different values."], "substrate": {"formula": "PdS2", "space_group": "Pbca", "lattice_lengths_A": [5.48, 5.559, 7.543], "face": "(001)", "cells_in_the_ending": 1, "outer_planes_before_relaxing": "S₂, Pd₂ at 0.6 Å, S₂ at 1.2 Å", "on_the_relaxed_bare_face": "each element's outermost atom lies at a depth of 0.0 Å for S and 0.7 Å for Pd", "hse06_gap_eV": 0.91, "r2scan_rvv10_gap_without_spin_orbit_coupling_eV": 0.12, "spin_orbit_coupling_included": true, "bare_ionisation_energy_eV": 5.35, "bare_electron_affinity_eV": 4.44}, "film": {"formula": "BaZnF4", "space_group": "Cmc2_1", "lattice_lengths_A": [4.213, 14.326, 5.765], "face": "(010)", "cells_in_the_ending": 1, "outer_planes_before_relaxing": "F, F at 0.4 Å, Ba at 0.8 Å, ZnF at 1.7 Å", "on_the_relaxed_bare_face": "each element's outermost atom lies at a depth of 0.0 Å for F, 0.9 Å for Ba and 1.5 Å for Zn", "note": "The lattice lengths are the unstrained crystal's, and the bare levels the strained film's.", "hse06_gap_eV": 7.17, "r2scan_rvv10_gap_without_spin_orbit_coupling_eV": 5.39, "spin_orbit_coupling_included": true, "bare_ionisation_energy_eV": 9.28, "bare_electron_affinity_eV": 2.12}, "fit": "4 cells of BaZnF₄(010) on 3 of PdS₂(001), with [001] along [010], in 91.4 Å² and 252 atoms; the film is strained by −2.4% and −3.6% in the plane and +3.3% along its normal", "values": {"valence_offset_eV": -3.8, "conduction_offset_eV": 2.46, "work_of_separation_J_per_m2": 0.31, "shortest_distance_across_A": 2.85, "interface_dipole_eV": 0.14, "alignment": "straddling (type I), with the lower conduction edge in PdS₂ and the higher valence edge in PdS₂"}, "standard_errors": {}, "definitions": {"valence_offset_eV": "The film's valence edge less the substrate's.", "conduction_offset_eV": "The film's conduction edge less the substrate's.", "work_of_separation_J_per_m2": "The energy to part the interface into two relaxed slabs, with the film still strained.", "shortest_distance_across_A": "The shortest distance between an atom of the substrate and one of the film.", "interface_dipole_eV": "How far joining raises the film's levels against the substrate's, from where a common vacuum level puts them."}, "search": ["the learned potential PET-MAD, with D3's dispersion, relaxed 32 placings, and has a work of separation of 0.26 J/m² for this one", "PdS₂ ends, before relaxing and in one cell of its face, in S₂, Pd₂ at 0.6 Å, S₂ at 1.2 Å", "BaZnF₄ ends, before relaxing and in one cell of its face, in F, F at 0.4 Å, Ba at 0.8 Å, ZnF at 1.7 Å"], "other_endings": [], "bonding": "shortest distance across 2.85 Å (F–S, the film's atom first); contacts within 1.17 times their covalent radii and 0.7 Å of both atoms' shortest: Ba–S 2.2 per nm² at 3.47–3.48 Å, Ba–Pd 2.2 per nm² at 3.98–4.14 Å", "structure": {"cell_A": [[0.0, 5.559, 0.0], [-16.44, 0.0, 0.0], [0.0, 0.0, 57.6]], "symbols": "S S Pd Pd S S S S Pd Pd S S S S Pd Pd S S S S Pd Pd S S S S Pd Pd S S S S Pd Pd S S S S Pd Pd S S S S Pd Pd S S S S Pd Pd S S S S Pd Pd S S S S Pd Pd S S S S Pd Pd S S S S Pd Pd S S S S Pd Pd S S S S Pd Pd S S S S Pd Pd S S S S Pd Pd S S S S Pd Pd S S F F Ba Zn F F F F Zn Ba F F F F Ba Zn F F F F Zn Ba F F F F Ba Zn F F F F Zn Ba F F F F Ba Zn F F F F Zn Ba F F F F Ba Zn F F F F Zn Ba F F F F Ba Zn F F F F Zn Ba F F F F Ba Zn F F F F Zn Ba F F F F Ba Zn F F F F Zn Ba F F F F Ba Zn F F F F Zn Ba F F F F Ba Zn F F F F Zn Ba F F F F Ba Zn F F F F Zn Ba F F F F Ba Zn F F F F Zn Ba F F", "substrate_atoms": 108, "positions_from_the_learned_potential_A": [[-6.05, 4.93, 7.26], [-7.65, 2.15, 7.26], [-8.21, 5.54, 7.91], [-10.97, 2.76, 7.91], [-10.38, 0.6, 8.5], [-8.8, 3.38, 8.5], [-7.64, 0.61, 11.01], [-6.06, 3.39, 11.01], [-10.96, 0.0, 11.61], [-8.22, 2.78, 11.61], [-8.79, 4.95, 12.23], [-10.39, 2.17, 12.23], [-6.05, 4.95, 14.77], [-7.65, 2.17, 14.77], [-8.22, 0.0, 15.38], [-10.96, 2.78, 15.38], [-10.39, 0.61, 16.0], [-8.79, 3.39, 16.0], [-7.65, 0.61, 18.54], [-6.05, 3.39, 18.54], [-10.96, 0.0, 19.16], [-8.22, 2.78, 19.16], [-8.79, 4.95, 19.77], [-10.39, 2.17, 19.77], [-6.05, 4.95, 22.31], [-7.65, 2.17, 22.31], [-8.22, 5.56, 22.93], [-10.96, 2.78, 22.93], [-10.38, 0.61, 23.54], [-8.8, 3.39, 23.54], [-7.61, 0.57, 26.03], [-6.03, 3.33, 26.05], [-10.96, 5.51, 26.62], [-8.21, 2.72, 26.61], [-8.8, 4.88, 27.19], [-10.37, 2.12, 27.27], [-0.57, 4.93, 7.26], [-2.17, 2.15, 7.26], [-2.73, 5.54, 7.91], [-5.49, 2.76, 7.91], [-4.9, 0.6, 8.5], [-3.32, 3.38, 8.5], [-2.16, 0.61, 11.01], [-0.58, 3.39, 11.01], [-5.48, 0.0, 11.61], [-2.74, 2.78, 11.61], [-3.31, 4.95, 12.23], [-4.91, 2.17, 12.23], [-0.57, 4.95, 14.77], [-2.17, 2.17, 14.77], [-2.74, 0.0, 15.38], [-5.48, 2.78, 15.38], [-4.91, 0.61, 16.0], [-3.31, 3.39, 16.0], [-2.17, 0.61, 18.54], [-0.57, 3.39, 18.54], [-5.48, 0.0, 19.16], [-2.74, 2.78, 19.16], [-3.31, 4.95, 19.77], [-4.91, 2.17, 19.77], [-0.57, 4.95, 22.31], [-2.17, 2.17, 22.31], [-2.74, 5.56, 22.92], [-5.48, 2.78, 22.92], [-4.9, 0.61, 23.54], [-3.32, 3.39, 23.53], [-2.18, 0.57, 25.97], [-0.59, 3.33, 25.97], [-5.45, 5.51, 26.66], [-2.75, 2.73, 26.61], [-3.27, 4.9, 27.25], [-4.9, 2.12, 27.31], [-11.53, 4.93, 7.26], [-13.13, 2.15, 7.26], [-13.69, 5.54, 7.91], [-0.01, 2.76, 7.91], [-15.86, 0.6, 8.5], [-14.28, 3.38, 8.5], [-13.12, 0.61, 11.01], [-11.54, 3.39, 11.01], [0.0, 0.0, 11.61], [-13.7, 2.78, 11.61], [-14.27, 4.95, 12.23], [-15.87, 2.17, 12.23], [-11.53, 4.95, 14.77], [-13.13, 2.17, 14.77], [-13.7, 0.0, 15.38], [0.0, 2.78, 15.38], [-15.87, 0.61, 16.0], [-14.27, 3.39, 16.0], [-13.13, 0.61, 18.54], [-11.53, 3.39, 18.54], [0.0, 0.0, 19.16], [-13.7, 2.78, 19.16], [-14.27, 4.95, 19.77], [-15.87, 2.17, 19.77], [-11.53, 4.95, 22.31], [-13.13, 2.17, 22.31], [-13.7, 5.56, 22.92], [-0.0, 2.78, 22.93], [-15.86, 0.61, 23.53], [-14.27, 3.39, 23.54], [-13.14, 0.56, 26.07], [-11.55, 3.34, 26.06], [-0.01, 5.5, 26.56], [-13.73, 2.73, 26.64], [-14.32, 4.89, 27.27], [-15.9, 2.1, 27.21], [-16.17, 0.91, 50.34], [-16.17, 3.66, 49.99], [-1.79, 2.27, 49.42], [-16.17, 5.2, 48.85], [-1.79, 5.18, 48.62], [-16.17, 1.42, 47.77], [-16.17, 4.26, 47.06], [-1.79, 2.46, 46.29], [-16.17, 2.48, 46.12], [-1.79, 5.09, 45.27], [-16.17, 1.0, 44.87], [-16.17, 3.64, 44.5], [-14.12, 0.86, 42.99], [-1.79, 3.78, 42.62], [-16.17, 2.31, 42.22], [-1.79, 5.26, 41.35], [-16.17, 5.25, 41.21], [-1.79, 1.54, 40.48], [-14.12, 4.32, 39.61], [-16.17, 2.47, 38.88], [-14.12, 2.48, 38.74], [-16.17, 5.09, 37.87], [-1.79, 1.0, 37.47], [-1.79, 3.64, 37.1], [-16.17, 0.86, 35.59], [-16.17, 3.78, 35.22], [-1.78, 2.32, 34.81], [-16.18, 5.27, 33.98], [-1.78, 5.26, 33.87], [-16.18, 1.48, 33.01], [-16.25, 4.21, 32.31], [-14.11, 2.44, 31.52], [-16.17, 2.46, 31.24], [-14.11, 5.11, 30.79], [-16.14, 0.91, 30.1], [-16.12, 3.75, 29.76], [-3.84, 0.91, 50.34], [-3.84, 3.66, 49.99], [-5.9, 2.27, 49.42], [-3.84, 5.2, 48.85], [-5.9, 5.18, 48.62], [-3.84, 1.42, 47.77], [-3.84, 4.26, 47.06], [-5.9, 2.46, 46.29], [-3.84, 2.48, 46.12], [-5.9, 5.09, 45.27], [-3.84, 1.0, 44.87], [-3.84, 3.64, 44.5], [-1.79, 0.86, 42.99], [-5.9, 3.78, 42.62], [-3.84, 2.31, 42.22], [-5.9, 5.26, 41.35], [-3.84, 5.25, 41.21], [-5.9, 1.54, 40.48], [-1.79, 4.32, 39.61], [-3.84, 2.47, 38.88], [-1.79, 2.48, 38.74], [-3.84, 5.09, 37.87], [-5.9, 1.0, 37.47], [-5.9, 3.64, 37.1], [-3.84, 0.86, 35.59], [-3.84, 3.78, 35.22], [-5.9, 2.31, 34.81], [-3.82, 5.26, 33.99], [-5.9, 5.22, 33.75], [-3.82, 1.48, 33.03], [-3.76, 4.22, 32.31], [-1.79, 2.39, 31.34], [-3.85, 2.44, 31.27], [-1.8, 5.07, 30.53], [-3.88, 0.91, 30.09], [-3.93, 3.71, 29.79], [-7.95, 0.91, 50.34], [-7.95, 3.66, 49.99], [-10.01, 2.27, 49.42], [-7.95, 5.2, 48.85], [-10.01, 5.18, 48.62], [-7.95, 1.42, 47.77], [-7.95, 4.26, 47.06], [-10.01, 2.46, 46.29], [-7.95, 2.48, 46.12], [-10.01, 5.09, 45.27], [-7.95, 1.0, 44.87], [-7.95, 3.64, 44.5], [-5.9, 0.86, 42.99], [-10.01, 3.78, 42.62], [-7.95, 2.31, 42.22], [-10.01, 5.26, 41.35], [-7.95, 5.25, 41.21], [-10.01, 1.54, 40.48], [-5.9, 4.32, 39.61], [-7.95, 2.47, 38.88], [-5.9, 2.48, 38.74], [-7.95, 5.09, 37.87], [-10.01, 1.0, 37.47], [-10.01, 3.64, 37.1], [-7.95, 0.86, 35.59], [-7.95, 3.78, 35.22], [-10.01, 2.32, 34.81], [-7.98, 5.26, 33.98], [-10.01, 5.25, 33.89], [-7.97, 1.48, 33.02], [-8.05, 4.22, 32.3], [-5.9, 2.43, 31.57], [-7.96, 2.43, 31.25], [-5.91, 5.1, 30.8], [-7.92, 0.9, 30.07], [-7.83, 3.68, 29.76], [-12.06, 0.91, 50.34], [-12.06, 3.66, 49.99], [-14.12, 2.27, 49.42], [-12.06, 5.2, 48.85], [-14.12, 5.18, 48.62], [-12.06, 1.42, 47.77], [-12.06, 4.26, 47.06], [-14.12, 2.46, 46.29], [-12.06, 2.48, 46.12], [-14.12, 5.09, 45.27], [-12.06, 1.0, 44.87], [-12.06, 3.64, 44.5], [-10.01, 0.86, 42.99], [-14.12, 3.78, 42.62], [-12.06, 2.31, 42.22], [-14.12, 5.26, 41.35], [-12.06, 5.25, 41.21], [-14.12, 1.54, 40.48], [-10.01, 4.32, 39.61], [-12.06, 2.47, 38.88], [-10.01, 2.48, 38.74], [-12.06, 5.09, 37.87], [-14.12, 1.0, 37.47], [-14.12, 3.64, 37.1], [-12.06, 0.86, 35.59], [-12.06, 3.78, 35.22], [-14.12, 2.31, 34.8], [-12.04, 5.26, 33.97], [-14.11, 5.21, 33.76], [-12.05, 1.48, 33.0], [-11.96, 4.21, 32.29], [-10.01, 2.38, 31.32], [-12.06, 2.44, 31.22], [-10.01, 5.05, 30.47], [-12.09, 0.9, 30.06], [-12.14, 3.71, 29.72]], "relaxed_positions_A": [[-6.05, 4.93, 7.26], [-7.65, 2.15, 7.26], [-8.21, 5.54, 7.91], [-10.97, 2.76, 7.91], [-10.38, 0.6, 8.5], [-8.8, 3.38, 8.5], [-7.64, 0.61, 11.01], [-6.06, 3.39, 11.01], [-10.96, 0.0, 11.61], [-8.22, 2.78, 11.61], [-8.79, 4.95, 12.23], [-10.39, 2.17, 12.23], [-6.05, 4.95, 14.77], [-7.65, 2.17, 14.77], [-8.22, 0.0, 15.38], [-10.96, 2.78, 15.38], [-10.39, 0.61, 16.0], [-8.79, 3.39, 16.0], [-7.65, 0.61, 18.54], [-6.05, 3.39, 18.54], [-10.96, 0.0, 19.16], [-8.22, 2.78, 19.16], [-8.79, 4.95, 19.77], [-10.39, 2.17, 19.77], [-6.05, 4.95, 22.31], [-7.65, 2.17, 22.31], [-8.22, 5.56, 22.93], [-10.96, 2.78, 22.93], [-10.39, 0.61, 23.55], [-8.8, 3.39, 23.55], [-7.61, 0.58, 26.05], [-6.03, 3.34, 26.08], [-10.96, 5.52, 26.64], [-8.22, 2.73, 26.63], [-8.81, 4.89, 27.22], [-10.36, 2.12, 27.3], [-0.57, 4.93, 7.26], [-2.17, 2.15, 7.26], [-2.73, 5.54, 7.91], [-5.49, 2.76, 7.91], [-4.9, 0.6, 8.5], [-3.32, 3.38, 8.5], [-2.16, 0.61, 11.01], [-0.58, 3.39, 11.01], [-5.48, 0.0, 11.61], [-2.74, 2.78, 11.61], [-3.31, 4.95, 12.23], [-4.91, 2.17, 12.23], [-0.57, 4.95, 14.77], [-2.17, 2.17, 14.77], [-2.74, 0.0, 15.38], [-5.48, 2.78, 15.38], [-4.91, 0.61, 16.0], [-3.31, 3.39, 16.0], [-2.17, 0.61, 18.54], [-0.57, 3.39, 18.54], [-5.48, 0.0, 19.16], [-2.74, 2.78, 19.16], [-3.31, 4.95, 19.77], [-4.91, 2.17, 19.77], [-0.57, 4.95, 22.31], [-2.17, 2.17, 22.31], [-2.74, 5.56, 22.93], [-5.48, 2.78, 22.93], [-4.91, 0.61, 23.55], [-3.32, 3.39, 23.55], [-2.18, 0.57, 25.99], [-0.59, 3.34, 26.0], [-5.45, 5.51, 26.69], [-2.75, 2.73, 26.63], [-3.27, 4.9, 27.29], [-4.9, 2.11, 27.34], [-11.53, 4.93, 7.26], [-13.13, 2.15, 7.26], [-13.69, 5.54, 7.91], [-0.01, 2.76, 7.91], [-15.86, 0.6, 8.5], [-14.28, 3.38, 8.5], [-13.12, 0.61, 11.01], [-11.54, 3.39, 11.01], [0.0, 0.0, 11.61], [-13.7, 2.78, 11.61], [-14.27, 4.95, 12.23], [-15.87, 2.17, 12.23], [-11.53, 4.95, 14.77], [-13.13, 2.17, 14.77], [-13.7, 0.0, 15.38], [0.0, 2.78, 15.38], [-15.87, 0.61, 16.0], [-14.27, 3.39, 16.0], [-13.13, 0.61, 18.54], [-11.53, 3.39, 18.54], [0.0, 0.0, 19.16], [-13.7, 2.78, 19.16], [-14.27, 4.95, 19.77], [-15.87, 2.17, 19.77], [-11.53, 4.95, 22.31], [-13.13, 2.17, 22.31], [-13.7, 5.56, 22.93], [-0.0, 2.78, 22.93], [-15.86, 0.61, 23.55], [-14.27, 3.4, 23.55], [-13.14, 0.57, 26.1], [-11.55, 3.34, 26.09], [-0.01, 5.51, 26.59], [-13.73, 2.73, 26.69], [-14.32, 4.89, 27.31], [-15.9, 2.1, 27.26], [-16.17, 0.92, 50.32], [-16.17, 3.66, 49.98], [-1.79, 2.28, 49.4], [-16.17, 5.21, 48.83], [-1.78, 5.18, 48.61], [-16.17, 1.42, 47.76], [-16.17, 4.26, 47.05], [-1.79, 2.46, 46.28], [-16.17, 2.49, 46.1], [-1.79, 5.09, 45.26], [-16.17, 1.0, 44.85], [-16.17, 3.65, 44.48], [-14.12, 0.87, 42.98], [-1.79, 3.78, 42.6], [-16.17, 2.31, 42.2], [-1.79, 5.27, 41.34], [-16.17, 5.25, 41.2], [-1.79, 1.54, 40.46], [-14.12, 4.32, 39.6], [-16.17, 2.47, 38.86], [-14.12, 2.49, 38.72], [-16.17, 5.09, 37.86], [-1.79, 1.0, 37.46], [-1.79, 3.65, 37.08], [-16.17, 0.87, 35.58], [-16.17, 3.78, 35.21], [-1.78, 2.33, 34.78], [-16.19, 5.27, 33.96], [-1.78, 5.26, 33.88], [-16.18, 1.49, 33.01], [-16.26, 4.22, 32.3], [-14.11, 2.45, 31.52], [-16.17, 2.46, 31.24], [-14.1, 5.11, 30.77], [-16.14, 0.91, 30.1], [-16.11, 3.75, 29.76], [-3.84, 0.92, 50.32], [-3.84, 3.66, 49.98], [-5.9, 2.28, 49.4], [-3.84, 5.21, 48.83], [-5.89, 5.18, 48.61], [-3.84, 1.42, 47.76], [-3.84, 4.26, 47.05], [-5.9, 2.46, 46.28], [-3.84, 2.49, 46.1], [-5.9, 5.09, 45.26], [-3.84, 1.0, 44.85], [-3.84, 3.65, 44.48], [-1.79, 0.87, 42.98], [-5.9, 3.78, 42.6], [-3.84, 2.31, 42.2], [-5.9, 5.27, 41.34], [-3.84, 5.25, 41.2], [-5.9, 1.54, 40.46], [-1.79, 4.32, 39.6], [-3.84, 2.47, 38.86], [-1.79, 2.49, 38.72], [-3.84, 5.09, 37.86], [-5.9, 1.0, 37.46], [-5.9, 3.65, 37.08], [-3.84, 0.87, 35.58], [-3.84, 3.78, 35.21], [-5.9, 2.32, 34.78], [-3.82, 5.27, 33.97], [-5.9, 5.22, 33.74], [-3.81, 1.49, 33.03], [-3.75, 4.22, 32.3], [-1.79, 2.4, 31.34], [-3.85, 2.45, 31.27], [-1.79, 5.08, 30.51], [-3.88, 0.92, 30.09], [-3.93, 3.71, 29.78], [-7.95, 0.92, 50.32], [-7.95, 3.66, 49.98], [-10.01, 2.28, 49.4], [-7.95, 5.21, 48.83], [-10.0, 5.18, 48.61], [-7.95, 1.42, 47.76], [-7.95, 4.26, 47.05], [-10.01, 2.46, 46.28], [-7.95, 2.49, 46.1], [-10.01, 5.09, 45.26], [-7.95, 1.0, 44.85], [-7.95, 3.65, 44.48], [-5.9, 0.87, 42.98], [-10.01, 3.78, 42.6], [-7.95, 2.31, 42.2], [-10.01, 5.27, 41.34], [-7.95, 5.25, 41.2], [-10.01, 1.54, 40.46], [-5.9, 4.32, 39.6], [-7.95, 2.47, 38.86], [-5.9, 2.49, 38.72], [-7.95, 5.09, 37.86], [-10.01, 1.0, 37.46], [-10.01, 3.65, 37.08], [-7.95, 0.87, 35.58], [-7.95, 3.78, 35.21], [-10.01, 2.33, 34.78], [-7.97, 5.26, 33.96], [-10.01, 5.26, 33.9], [-7.98, 1.49, 33.02], [-8.06, 4.22, 32.29], [-5.9, 2.43, 31.58], [-7.95, 2.43, 31.25], [-5.91, 5.1, 30.78], [-7.92, 0.9, 30.07], [-7.83, 3.67, 29.76], [-12.06, 0.92, 50.32], [-12.06, 3.66, 49.98], [-14.12, 2.28, 49.4], [-12.06, 5.21, 48.83], [-14.11, 5.18, 48.61], [-12.06, 1.42, 47.76], [-12.06, 4.26, 47.05], [-14.12, 2.46, 46.28], [-12.06, 2.49, 46.1], [-14.12, 5.09, 45.26], [-12.06, 1.0, 44.85], [-12.06, 3.65, 44.48], [-10.01, 0.87, 42.98], [-14.12, 3.78, 42.6], [-12.06, 2.31, 42.2], [-14.12, 5.27, 41.34], [-12.06, 5.25, 41.2], [-14.12, 1.54, 40.46], [-10.01, 4.32, 39.6], [-12.06, 2.47, 38.86], [-10.01, 2.49, 38.72], [-12.06, 5.09, 37.86], [-14.12, 1.0, 37.46], [-14.12, 3.65, 37.08], [-12.06, 0.87, 35.58], [-12.06, 3.78, 35.21], [-14.11, 2.32, 34.77], [-12.04, 5.27, 33.95], [-14.11, 5.22, 33.75], [-12.05, 1.48, 32.99], [-11.96, 4.21, 32.29], [-10.01, 2.38, 31.32], [-12.06, 2.45, 31.21], [-10.0, 5.05, 30.47], [-12.09, 0.9, 30.06], [-12.14, 3.71, 29.72]], "largest_force_eV_per_A": 0.058}, "notes_on_the_results": {"warnings": ["In the slab of BaZnF₄, the elements' potentials have shifted from the bulk's by amounts that differ by 0.33 eV, and their mean places its edges."]}, "run_times": ["structure search with the learned potential PET-MAD and D3 (252 atoms): 590 s on 16 vCPUs (AMD EPYC).", "r²SCAN+rVV10 potentials and edges of a bulk crystal in our DFT code, 2 runs (12 atoms): 5 to 6 s each on 16 vCPUs (AMD EPYC).", "HSE06 band edges of a bulk crystal in our DFT code, 2 runs (12 atoms): 8 to 31 s each on 16 vCPUs (AMD EPYC, Intel Xeon).", "r²SCAN+rVV10 relaxation of a slab in our DFT code, 3 runs (108 to 252 atoms): 184 to 1,139 s each on 16 vCPUs (Intel Xeon).", "r²SCAN+rVV10 single point of a slab in our DFT code, 3 runs (108 to 252 atoms): 58 to 527 s each on 16 vCPUs (AMD EPYC, Intel Xeon)."]}